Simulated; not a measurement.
{"formula": "Sr2ZnPoO6", "space_group": "C2/m", "property": "band gap", "method": {"name": "HSE06, without phonons or spin–orbit coupling, but for the values that name the coupling", "program": "dft", "known_error": "In our tests on 31 oxides and halides of Zn, Cd, Ga, In, Ge, Sn or Sb, HSE06's gap was nearly always narrower than the measured one, by 0.55 eV on average."}, "notes": ["The change that spin–orbit coupling makes to the gap is from HSE06 made self-consistent with it.", "The remaining notes are on the crystal's structure and ground state.", "Nearly all the compounds of Po from which the hull is built are copies of like elements' compounds, so a missing competing phase is likelier than usual."], "values": {"band_gap_eV": 1.62, "gap_type": "direct", "valence_top_at": "Γ", "conduction_bottom_at": "Γ", "least_direct_gap_eV": 1.62, "band_gap_with_spin_orbit_eV": 1.64, "least_direct_gap_with_spin_orbit_eV": 1.64}, "structure": {"cell": {"a": 9.93, "b": 5.724, "c": 5.8, "beta": 125.64}, "sites": [["Sr", "4i", 0.2508, 0, 0.7436], ["Zn", "2a", 0, 0, 0], ["Po", "2d", 0, 0.5, 0.5], ["O", "4i", 0.2524, 0, 0.1775], ["O", "8j", 0.0412, 0.251, 0.2953]], "relaxed_in": "r²SCAN", "starting_structure": "a guess, made by putting other elements into another crystal's structure, with its cell estimated from like compounds, by learned potentials and a fit to DFT's volumes"}, "ground_state": {"method": "r²SCAN", "program": "dft", "energy_above_hull_meV_per_atom": 0, "band_gap_eV": 0.85, "band_gap_with_spin_orbit_eV": 0.87, "magnetic_order": "none"}, "notes_on_the_results": {"notes": ["The coupling changes the ground state's gap by at most a third, and on average narrows its direct gaps by under a third of the least one, so the bands are taken not to be inverted by it."]}, "run_times": {"this_property": ["HSE06 single point with band energies (10 atoms, 5×5×5 k-mesh, bands at 7 k-points): 31 s on 16 vCPUs (Intel Xeon).", "HSE06+SOC single point (10 atoms, 5×5×5 k-mesh): 6.7 min on 16 vCPUs (Intel Xeon).", "Together these used 1.9 vCPU-hours."]}}